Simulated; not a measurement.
{"material": "F-43m BAs(110) on Fd-3m ZnGa₂O₄(110)", "family": "junctions of semiconductors and insulators", "design": {"substrate": "ZnGa2O4", "film": "BAs", "fit": 1}, "method": "One abrupt interface between two stoichiometric slabs in vacuum, at 0 K, with the film strained to the substrate. Indices are on the axes of each space group's standard setting. Each crystal was relaxed beforehand in r²SCAN+rVV10 in VASP. The learned potential PET-MAD ranked its faces and endings, and with D3 chose the arrangement, and but for magnetic metals and some other magnets set the film's thinning and inner displacements and each slab's far face, which DFT holds as they are. r²SCAN+rVV10 in our DFT code (PAW, 480 eV, dipole correction) relaxed up to 6 Å on each side of the interface, and the same atoms of each slab alone, for up to three pairs of endings. The values are those of the pair with the highest work of separation less the cost of its two cuts, which is the potential's less what the bare slabs gain in DFT. Band edges are those of the unstrained bulk crystals in HSE06, plus any spin–orbit shift from r²SCAN in VASP, lined up by the atoms' potentials in each slab's middle, and followed to the interface along any field there.", "check_against_measurements": {"summary": "The valence offsets were compared with published measurements on 103 pairs, whatever face was measured, and the conduction offsets on 40, many of them derived from measured gaps. They were 0.91 and 0.93 eV off (root mean square). Half of the valence offsets were within 0.38 eV, but 19 missed by over 1 eV, and the worst by 3.9 eV. Sorted afterwards, those with a face that is said to be made neutral by a partly filled plane, or with a warning of a field, did no better than predicting no change, and those with a gap of over 6 eV were about 1.2 eV off. The work and the dipole are unchecked. About a fifth of the library was added after this comparison: most of its magnets, ordered alloys and semimetals, every crystal of over 24 atoms, and those with Pr, Nd or a noble gas.", "properties": {"valence offset": {"bar": "missed, with a mean error in a change of 0.92 eV, against a bar of 0.35 and 1.76 for predicting no change", "least_change_taken_as_resolved": "0.95 eV"}, "conduction offset": {"bar": "missed, with a mean error in a change of 0.70 eV, against a bar of 0.35 and 1.42 for predicting no change", "least_change_taken_as_resolved": "0.95 eV"}}}, "known_limit": "Our DFT code often warns that a k-mesh, which is shifted off Γ, lacks the crystal's symmetry. For 107 bulk crystals with that warning, the HSE06 gaps were within 0.1 eV of VASP's. Its effect on the slabs is untested.", "warnings": ["Nothing tests how far the two crystals would react in time, or whether this interface could be grown. Other faces, endings or oxygen contents can give very different values."], "caution": "Some of these results are doubtful; see the notes after them.", "substrate": {"formula": "ZnGa2O4", "space_group": "Fd-3m", "lattice_lengths_A": [8.322, 8.322, 8.322], "face": "(110)", "cells_in_the_ending": 1, "outer_planes_before_relaxing": "GaO₂, Zn₂Ga₂O₄ at 1.6 Å, Ga₂O₄ at 3.1 Å (the cut goes through a plane of Ga₂O₄, and leaves it partly filled, with GaO₂)", "on_the_relaxed_bare_face": "each element's outermost atom lies at a depth of 0.0 Å for O, 0.4 Å for Ga and 1.4 Å for Zn", "hse06_gap_eV": 4.42, "r2scan_rvv10_gap_without_spin_orbit_coupling_eV": 3.2, "spin_orbit_coupling_included": true, "bare_ionisation_energy_eV": 8.62, "bare_electron_affinity_eV": 4.2}, "film": {"formula": "BAs", "space_group": "F-43m", "lattice_lengths_A": [4.78, 4.78, 4.78], "face": "(110)", "cells_in_the_ending": 1, "outer_planes_before_relaxing": "BAs, BAs at 1.7 Å", "on_the_relaxed_bare_face": "each element's outermost atom lies at a depth of 0.0 Å for As and 0.5 Å for B", "note": "The lattice lengths are the unstrained crystal's, and the bare levels the strained film's.", "hse06_gap_eV": 1.75, "r2scan_rvv10_gap_without_spin_orbit_coupling_eV": 1.34, "spin_orbit_coupling_included": true, "bare_ionisation_energy_eV": 5.48, "bare_electron_affinity_eV": 3.73}, "fit": "3 cells of BAs(110) on 1 of ZnGa₂O₄(110), with [1-1-2] along [1-10], in 49.0 Å² and 182 atoms; the film is strained by +0.5% and +0.5% in the plane and +0.0% along its normal", "values": {"valence_offset_eV": 3.3, "conduction_offset_eV": 0.64, "work_of_separation_J_per_m2": 1.88, "shortest_distance_across_A": 1.41, "interface_dipole_eV": 0.17, "alignment": "staggered (type II), with the lower conduction edge in ZnGa₂O₄ and the higher valence edge in BAs"}, "standard_errors": {}, "definitions": {"valence_offset_eV": "The film's valence edge less the substrate's.", "conduction_offset_eV": "The film's conduction edge less the substrate's.", "work_of_separation_J_per_m2": "The energy to part the interface into two relaxed slabs, with the film still strained.", "shortest_distance_across_A": "The shortest distance between an atom of the substrate and one of the film.", "interface_dipole_eV": "How far joining raises the film's levels against the substrate's, from where a common vacuum level puts them."}, "search": ["the learned potential PET-MAD, with D3's dispersion, relaxed 32 placings, and has a work of separation of 1.92 J/m² for this one", "ZnGa₂O₄ ends, before relaxing and in one cell of its face, in GaO₂, Zn₂Ga₂O₄ at 1.6 Å, Ga₂O₄ at 3.1 Å (the cut goes through a plane of Ga₂O₄, and leaves it partly filled, with GaO₂)", "BAs ends, before relaxing and in one cell of its face, in BAs, BAs at 1.7 Å"], "other_endings": [], "bonding": "shortest distance across 1.41 Å (B–O, the film's atom first); contacts within 1.17 times their covalent radii and 0.7 Å of both atoms' shortest: B–O 4.1 per nm² at 1.41–1.48 Å, As–Ga 4.1 per nm² at 2.37–2.79 Å", "structure": {"cell_A": [[5.885, 0.0, 0.0], [0.0, 8.322, 0.0], [0.0, 0.0, 57.6]], "symbols": "O Ga O Zn Zn Ga Ga O O O O O O Ga Ga O O Zn Zn Ga Ga O O O O O O Ga Ga O O Zn Zn Ga Ga O O O O O O Ga Ga O O Zn Zn Ga Ga O O O O O O Ga Ga O O Zn Zn Ga Ga O O O O O O Ga Ga O O Zn Zn Ga Ga O O O O O O Ga Ga O O Zn Zn Ga Ga O O O O O Ga O B As B As B As B As B As B As B As B As B As B As B As B As B As B As B As B As B As B As B As B As B As B As B As B As B As B As B As B As B As B As B As B As B As B As B As B As B As B As B As B As B As B As", "substrate_atoms": 98, "positions_from_the_learned_potential_A": [[2.95, 4.87, 6.69], [2.95, 3.18, 7.11], [2.94, 1.29, 7.07], [2.94, 6.18, 8.08], [5.88, 3.94, 8.7], [1.6, 0.92, 8.47], [4.28, 0.91, 8.48], [4.34, 2.92, 8.44], [4.46, 7.41, 8.39], [1.55, 2.93, 8.44], [1.43, 7.41, 8.39], [2.94, 1.16, 9.84], [0.0, 0.96, 9.58], [0.0, 7.22, 9.65], [2.94, 3.12, 9.93], [2.94, 5.07, 9.96], [0.0, 5.3, 9.97], [5.88, 2.03, 11.29], [2.94, 8.23, 11.37], [4.4, 5.24, 11.31], [1.49, 5.24, 11.31], [1.31, 7.18, 11.29], [1.58, 3.22, 11.33], [4.57, 7.18, 11.29], [4.31, 3.22, 11.33], [0.0, 5.3, 12.64], [2.94, 5.11, 12.64], [2.94, 3.12, 12.77], [0.0, 7.28, 12.77], [0.0, 0.95, 12.9], [2.94, 1.14, 12.9], [2.94, 6.24, 14.24], [0.0, 4.16, 14.24], [1.47, 1.04, 14.24], [4.41, 1.04, 14.24], [4.28, 3.03, 14.24], [4.55, 7.38, 14.24], [1.61, 3.03, 14.24], [1.34, 7.38, 14.24], [2.94, 1.14, 15.58], [0.0, 0.95, 15.58], [0.0, 7.28, 15.71], [2.94, 3.12, 15.71], [2.94, 5.11, 15.85], [0.0, 5.3, 15.85], [0.0, 2.08, 17.18], [2.94, 0.0, 17.18], [4.41, 5.2, 17.18], [1.47, 5.2, 17.18], [1.34, 7.19, 17.18], [1.61, 3.22, 17.18], [4.55, 7.19, 17.18], [4.28, 3.22, 17.18], [0.0, 5.3, 18.52], [2.94, 5.11, 18.52], [2.94, 3.12, 18.66], [0.0, 7.28, 18.66], [0.0, 0.95, 18.79], [2.94, 1.14, 18.79], [2.94, 6.24, 20.13], [0.0, 4.16, 20.13], [1.47, 1.04, 20.13], [4.41, 1.04, 20.13], [4.28, 3.03, 20.13], [4.55, 7.38, 20.13], [1.61, 3.03, 20.13], [1.34, 7.38, 20.13], [2.94, 1.14, 21.46], [0.0, 0.95, 21.46], [0.0, 7.28, 21.6], [2.94, 3.12, 21.6], [2.94, 5.11, 21.73], [0.0, 5.3, 21.73], [0.01, 2.07, 23.04], [2.93, 8.28, 23.0], [4.41, 5.21, 23.03], [1.46, 5.21, 23.06], [1.31, 7.18, 23.09], [1.61, 3.22, 23.03], [4.54, 7.18, 23.1], [4.3, 3.22, 23.06], [5.84, 5.28, 24.44], [2.94, 5.09, 24.42], [2.98, 3.07, 24.46], [5.79, 7.25, 24.65], [5.81, 1.0, 24.74], [3.04, 1.09, 24.65], [2.91, 6.51, 25.7], [5.75, 4.06, 25.9], [1.52, 0.97, 25.76], [4.46, 1.03, 26.15], [4.13, 2.97, 26.06], [4.47, 7.46, 26.07], [1.52, 2.96, 25.71], [1.32, 7.46, 25.9], [2.36, 1.34, 27.53], [2.41, 3.3, 27.33], [0.62, 4.11, 27.73], [2.52, 3.42, 50.39], [0.73, 4.23, 50.91], [3.73, 6.35, 49.09], [3.75, 4.29, 49.08], [2.74, 3.57, 47.38], [0.78, 4.27, 47.39], [5.69, 3.58, 45.71], [3.73, 4.27, 45.71], [2.74, 3.58, 44.02], [0.78, 4.27, 44.02], [5.69, 3.58, 42.33], [3.73, 4.27, 42.33], [2.74, 3.58, 40.64], [0.78, 4.27, 40.64], [3.72, 6.35, 38.95], [3.73, 4.27, 38.95], [2.74, 3.58, 37.26], [0.78, 4.27, 37.26], [5.69, 3.58, 35.57], [3.73, 4.27, 35.57], [2.74, 3.58, 33.88], [0.78, 4.27, 33.88], [5.69, 3.57, 32.22], [3.74, 4.27, 32.23], [2.75, 3.56, 30.58], [0.79, 4.25, 30.56], [5.78, 3.56, 28.81], [3.8, 4.31, 28.94], [4.48, 0.65, 50.39], [2.69, 1.46, 50.91], [5.69, 3.58, 49.09], [5.71, 1.51, 49.08], [4.7, 0.8, 47.38], [2.74, 1.49, 47.39], [1.76, 0.8, 45.71], [5.69, 1.5, 45.71], [4.7, 0.8, 44.02], [2.75, 1.5, 44.02], [1.76, 0.8, 42.33], [5.69, 1.5, 42.33], [4.7, 0.8, 40.64], [2.75, 1.5, 40.64], [5.69, 3.58, 38.95], [5.69, 1.5, 38.95], [4.7, 0.8, 37.26], [2.75, 1.5, 37.26], [1.76, 0.8, 35.57], [5.69, 1.5, 35.57], [4.7, 0.8, 33.88], [2.75, 1.5, 33.88], [1.76, 0.8, 32.18], [5.67, 1.5, 32.16], [4.68, 0.82, 30.43], [2.72, 1.49, 30.48], [1.72, 0.81, 28.75], [5.59, 1.45, 28.68], [0.56, 6.2, 50.39], [4.65, 7.01, 50.91], [1.76, 0.8, 49.09], [1.79, 7.06, 49.08], [0.78, 6.35, 47.38], [4.7, 7.04, 47.39], [3.72, 6.35, 45.71], [1.76, 7.05, 45.71], [0.78, 6.35, 44.02], [4.71, 7.05, 44.02], [3.72, 6.35, 42.33], [1.76, 7.05, 42.33], [0.78, 6.35, 40.64], [4.71, 7.05, 40.64], [1.76, 0.8, 38.95], [1.76, 7.05, 38.95], [0.78, 6.35, 37.26], [4.71, 7.05, 37.26], [3.72, 6.35, 35.57], [1.76, 7.05, 35.57], [0.78, 6.35, 33.88], [4.71, 7.05, 33.88], [3.72, 6.36, 32.2], [1.76, 7.04, 32.19], [0.79, 6.33, 30.5], [4.74, 7.08, 30.5], [3.48, 6.27, 29.17], [1.73, 7.03, 28.79]], "relaxed_positions_A": [[2.95, 4.87, 6.69], [2.95, 3.18, 7.11], [2.94, 1.29, 7.07], [2.94, 6.18, 8.08], [5.88, 3.94, 8.7], [1.6, 0.92, 8.47], [4.28, 0.91, 8.48], [4.34, 2.92, 8.44], [4.46, 7.41, 8.39], [1.55, 2.93, 8.44], [1.43, 7.41, 8.39], [2.94, 1.16, 9.84], [0.0, 0.96, 9.58], [0.0, 7.22, 9.65], [2.94, 3.12, 9.93], [2.94, 5.07, 9.96], [0.0, 5.3, 9.97], [5.88, 2.03, 11.29], [2.94, 8.23, 11.37], [4.4, 5.24, 11.31], [1.49, 5.24, 11.31], [1.31, 7.18, 11.29], [1.58, 3.22, 11.33], [4.57, 7.18, 11.29], [4.31, 3.22, 11.33], [0.0, 5.3, 12.64], [2.94, 5.11, 12.64], [2.94, 3.12, 12.77], [0.0, 7.28, 12.77], [0.0, 0.95, 12.9], [2.94, 1.14, 12.9], [2.94, 6.24, 14.24], [0.0, 4.16, 14.24], [1.47, 1.04, 14.24], [4.41, 1.04, 14.24], [4.28, 3.03, 14.24], [4.55, 7.38, 14.24], [1.61, 3.03, 14.24], [1.34, 7.38, 14.24], [2.94, 1.14, 15.58], [0.0, 0.95, 15.58], [0.0, 7.28, 15.71], [2.94, 3.12, 15.71], [2.94, 5.11, 15.85], [0.0, 5.3, 15.85], [0.0, 2.08, 17.18], [2.94, 0.0, 17.18], [4.41, 5.2, 17.18], [1.47, 5.2, 17.18], [1.34, 7.19, 17.18], [1.61, 3.22, 17.18], [4.55, 7.19, 17.18], [4.28, 3.22, 17.18], [0.0, 5.3, 18.52], [2.94, 5.11, 18.52], [2.94, 3.12, 18.66], [0.0, 7.28, 18.66], [0.0, 0.95, 18.79], [2.94, 1.14, 18.79], [2.94, 6.24, 20.13], [0.0, 4.16, 20.13], [1.47, 1.04, 20.13], [4.41, 1.04, 20.13], [4.28, 3.03, 20.13], [4.55, 7.38, 20.13], [1.61, 3.03, 20.13], [1.34, 7.38, 20.13], [2.94, 1.14, 21.46], [0.0, 0.95, 21.46], [0.0, 7.28, 21.6], [2.94, 3.12, 21.6], [2.94, 5.11, 21.73], [0.0, 5.3, 21.73], [0.01, 2.08, 23.07], [2.92, 8.28, 23.04], [4.4, 5.22, 23.05], [1.46, 5.22, 23.08], [1.3, 7.18, 23.06], [1.61, 3.22, 23.02], [4.54, 7.18, 23.07], [4.3, 3.23, 23.04], [5.83, 5.29, 24.43], [2.93, 5.1, 24.42], [2.99, 3.08, 24.46], [5.75, 7.26, 24.65], [5.79, 1.0, 24.73], [3.03, 1.12, 24.63], [2.86, 6.43, 25.86], [5.76, 4.06, 25.92], [1.52, 0.98, 25.74], [4.45, 1.03, 26.2], [4.14, 2.98, 26.05], [4.43, 7.46, 26.04], [1.52, 2.96, 25.7], [1.31, 7.47, 25.83], [2.44, 1.32, 27.5], [2.44, 3.29, 27.31], [0.66, 4.09, 27.73], [2.6, 3.36, 50.39], [0.81, 4.17, 50.91], [3.8, 6.29, 49.09], [3.83, 4.22, 49.08], [2.82, 3.51, 47.38], [0.86, 4.2, 47.39], [5.76, 3.52, 45.71], [3.8, 4.21, 45.71], [2.82, 3.52, 44.02], [0.86, 4.21, 44.02], [5.76, 3.52, 42.33], [3.8, 4.21, 42.33], [2.82, 3.52, 40.64], [0.86, 4.21, 40.64], [3.8, 6.29, 38.95], [3.8, 4.21, 38.95], [2.82, 3.52, 37.26], [0.86, 4.21, 37.26], [5.76, 3.52, 35.57], [3.8, 4.21, 35.57], [2.82, 3.52, 33.88], [0.86, 4.21, 33.88], [5.76, 3.51, 32.22], [3.81, 4.21, 32.23], [2.81, 3.49, 30.59], [0.86, 4.2, 30.56], [5.83, 3.52, 28.81], [3.84, 4.25, 28.96], [4.56, 0.58, 50.39], [2.77, 1.39, 50.91], [5.76, 3.51, 49.09], [5.79, 1.45, 49.08], [4.78, 0.74, 47.38], [2.82, 1.43, 47.39], [1.84, 0.74, 45.71], [5.76, 1.44, 45.71], [4.78, 0.74, 44.02], [2.82, 1.44, 44.02], [1.84, 0.74, 42.33], [5.76, 1.44, 42.33], [4.78, 0.74, 40.64], [2.82, 1.44, 40.64], [5.76, 3.52, 38.95], [5.76, 1.44, 38.95], [4.78, 0.74, 37.26], [2.82, 1.44, 37.26], [1.84, 0.74, 35.57], [5.76, 1.44, 35.57], [4.78, 0.74, 33.88], [2.82, 1.44, 33.88], [1.83, 0.74, 32.18], [5.76, 1.44, 32.16], [4.76, 0.76, 30.44], [2.79, 1.42, 30.47], [1.82, 0.74, 28.72], [5.69, 1.41, 28.68], [0.64, 6.13, 50.39], [4.73, 6.94, 50.91], [1.84, 0.74, 49.09], [1.87, 7.0, 49.08], [0.86, 6.28, 47.38], [4.78, 6.98, 47.39], [3.8, 6.29, 45.71], [1.84, 6.98, 45.71], [0.86, 6.29, 44.02], [4.78, 6.98, 44.02], [3.8, 6.29, 42.33], [1.84, 6.98, 42.33], [0.86, 6.29, 40.64], [4.78, 6.98, 40.64], [1.84, 0.74, 38.95], [1.84, 6.98, 38.95], [0.86, 6.29, 37.26], [4.78, 6.98, 37.26], [3.8, 6.29, 35.57], [1.84, 6.98, 35.57], [0.86, 6.29, 33.88], [4.78, 6.98, 33.88], [3.8, 6.29, 32.2], [1.84, 6.99, 32.18], [0.89, 6.27, 30.48], [4.84, 7.02, 30.51], [3.57, 6.22, 29.21], [1.81, 6.95, 28.67]], "largest_force_eV_per_A": 0.054}, "notes_on_the_results": {"warnings": ["ZnGa₂O₄'s bare levels, and so the dipole, are those of its partly filled plane, and may be far from a real surface's. So may the line-up, where the crystals hardly bond.", "The joined cell has rearranged, moving an atom of O in ZnGa₂O₄ by 2.5 Å, and another search could end elsewhere."]}, "run_times": ["structure search with the learned potential PET-MAD and D3 (182 atoms): 335 s on 16 vCPUs (AMD EPYC).", "r²SCAN+rVV10 potentials and edges of a bulk crystal in our DFT code, 2 runs (2 to 14 atoms): 4 s each on 16 vCPUs (AMD EPYC).", "HSE06 band edges of a bulk crystal in our DFT code, 2 runs (2 to 14 atoms): 8 to 18 s each on 16 vCPUs (Intel Xeon).", "r²SCAN+rVV10 relaxation of a slab in our DFT code, 3 runs (84 to 182 atoms): 51 to 704 s each on 16 vCPUs (AMD EPYC, Intel Xeon).", "r²SCAN+rVV10 single point of a slab in our DFT code, 3 runs (84 to 182 atoms): 54 to 201 s each on 16 vCPUs (AMD EPYC)."]}